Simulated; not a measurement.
{"formula": "KP5", "space_group": "Pmc2_1", "property": "band gap", "method": {"name": "HSE06, without phonons or spin–orbit coupling, but for the values that name the coupling", "program": "dft", "known_error": "In our tests on 150 semiconductors to which it gave 1 to 4 eV, HSE06 missed the measured gap by 0.3 eV on average, and was up to about 1 eV too narrow in ionic ones."}, "notes": ["Coordinates of k are in the reciprocal axes of the conventional cell."], "caution": "The crystal's structure or ground state is in some doubt; see the notes after the results.", "structure": {"cell": {"a": 6.528, "b": 7.056, "c": 12.475}, "sites": [["K", "2a", 0, 0.0116, 0], ["K", "2b", 0.5, 0.1822, 0.1595], ["P", "2a", 0, 0.3438, 0.2031], ["P", "2a", 0, 0.3802, 0.3737], ["P", "2a", 0, 0.3584, 0.6647], ["P", "2b", 0.5, 0.189, 0.5211], ["P", "2b", 0.5, 0.3825, 0.3882], ["P", "2b", 0.5, 0.3665, 0.6651], ["P", "4c", 0.2442, 0.4123, 0.9132], ["P", "4c", 0.2492, 0.2333, 0.7618]], "relaxed_in": "r²SCAN+rVV10", "starting_structure": "a guess, made by putting other elements into another crystal's structure, and relaxing or resizing it with learned potentials"}, "values": {"band_gap_eV": 1.95, "gap_type": "indirect", "valence_top_at": "zone-boundary point k = (0, 0.5, 0)", "conduction_bottom_at": "zone-boundary point k = (0.5, 0, 0)", "least_direct_gap_eV": 2.0, "least_direct_gap_at": "zone-boundary point k = (0.5, 0, 0)", "band_gap_with_spin_orbit_eV": 1.95}, "ground_state": {"method": "r²SCAN+rVV10", "program": "dft", "energy_above_hull_meV_per_atom": 0, "band_gap_eV": 1.45, "magnetic_order": "none"}, "notes_on_the_results": {"notes": ["Spin–orbit coupling doesn't change the gap in r²SCAN on this structure, and so is taken not to change HSE06's.", "The remaining notes are on the crystal's structure and ground state.", "Only estimates put some other structures of this formula higher, so one may still be lower. They rest partly on a stored DFT result in the DFT code's r²SCAN, shifted by a fit to the scale of the DFT code's r²SCAN+rVV10, and partly on a structure that a learned potential relaxed, and DFT didn't."]}, "run_times": {"this_property": ["HSE06 single point with band energies (24 atoms, 32 k-points, bands at 1 k-point): 39 s on 32 vCPUs (Intel Xeon).", "r²SCAN single point (24 atoms, 18 k-points): 20 s on 4 vCPUs (Intel Xeon).", "r²SCAN single point (24 atoms, 64 k-points): 16 s on 16 vCPUs (Intel Xeon).", "r²SCAN single point with band energies, 2 runs (24 atoms, 18 k-points): 10 s (bands at 48 k-points) and 13 s (bands at 29 k-points) on 16 vCPUs.", "r²SCAN+SOC single point with band energies (24 atoms, 18 k-points, with a search for the band edges over many further k-points): 1.7 min on 16 vCPUs (Intel Xeon).", "Together these used 59 vCPU-minutes.", "Of these, the runs added for a study of the band edges with spin–orbit coupling (methods run: r²SCAN, r²SCAN+SOC) used 38 vCPU-minutes.", "A calculation may also rest on runs that weren't added for it."]}}